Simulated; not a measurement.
{"material": "amorphous Si₆₃Ta₃₀Y₇ oxide", "family": "silicate, aluminate and oxynitride glasses", "design": {"Al": 0, "Mg": 0, "Sr": 0, "La": 0, "Y": 7, "Sc": 0, "Ta": 30, "Ti": 0, "nitrogen": 0}, "nominal_atomic_percent": {"Si": 20.23, "Ta": 9.63, "Y": 2.25, "O": 67.9}, "method": "One small cell of this glass, which a learned potential quenched from the melt. r²SCAN in the DFT code relaxed the atoms without spin, in a cell whose volume the potential had set, and HSE06 was run on the result. A gap lies between a cell's highest filled and lowest empty levels at Γ, so tail and defect states count. The formation energy is from the elements' crystals and O₂ and N₂ molecules, with no correction. The quench is many orders of magnitude faster than any real melt's, and the glass has no hydrogen or pores, so a deposited film may be denser or lighter. This composition may crystallise or unmix when it is really melted.", "check_against_measurements": "None of these values has been checked against measurements.", "atoms_in_the_cell": {"O": 55, "Si": 16, "Ta": 8, "Y": 2}, "shows_crystalline_order": false, "formation_energy_ev_per_atom": -2.982, "r2scan_gap_ev": 4.177, "hse06_gap_ev": 5.309, "relaxation": {"converged": true, "steps": 12, "energy_change_ev": -0.232, "largest_force_left_ev_per_angstrom": 0.052}, "structure_from_the_learned_potential": {"cubic_cell_side_angstrom": 10.761, "positions_angstrom": {"O": [[0.802, 0.484, 3.731], [5.523, 1.068, 5.601], [3.708, 0.217, 7.248], [6.771, 7.679, 0.944], [0.587, 5.27, 6.326], [8.379, 5.516, 0.758], [8.964, 5.736, 7.164], [3.006, 7.155, 4.692], [7.535, 7.766, 7.784], [7.509, 6.312, 3.182], [0.367, 1.415, 9.864], [0.998, 5.746, 3.792], [4.117, 8.331, 0.364], [5.344, 7.499, 3.795], [9.856, 9.004, 9.27], [5.517, 1.797, 8.341], [3.218, 1.611, 9.458], [1.701, 7.019, 1.449], [0.419, 9.397, 1.518], [0.038, 1.61, 1.632], [2.96, 5.107, 2.691], [9.54, 9.572, 3.852], [4.579, 3.781, 10.244], [0.36, 7.293, 7.815], [2.447, 10.73, 0.692], [9.768, 3.93, 10.052], [4.307, 9.405, 5.203], [3.19, 0.892, 4.68], [7.905, 2.851, 8.654], [6.636, 5.346, 8.424], [0.199, 4.897, 1.412], [8.907, 0.777, 8.183], [8.533, 0.339, 1.608], [7.306, 9.604, 9.863], [2.735, 3.795, 8.108], [7.57, 8.375, 4.851], [1.583, 8.393, 9.954], [3.025, 4.671, 5.433], [5.419, 3.194, 3.866], [7.419, 2.52, 5.77], [6.689, 6.156, 5.808], [6.563, 2.306, 1.061], [0.144, 2.877, 7.441], [2.541, 2.167, 2.463], [7.065, 1.222, 3.469], [9.269, 9.572, 6.502], [2.135, 3.405, 0.018], [10.006, 7.374, 5.363], [5.96, 5.152, 1.311], [3.225, 8.942, 2.776], [5.978, 10.522, 1.539], [1.414, 2.674, 4.979], [4.83, 10.261, 9.586], [10.4, 6.558, 10.194], [6.848, 10.439, 7.355]], "Si": [[7.385, 6.199, 7.314], [7.118, 6.237, 1.602], [9.12, 8.736, 5.147], [1.373, 5.663, 2.199], [4.166, 0.157, 5.694], [4.333, 0.698, 8.67], [10.323, 6.475, 6.673], [7.056, 0.98, 1.856], [0.214, 7.832, 9.345], [9.913, 5.257, 0.217], [6.76, 7.049, 4.442], [3.959, 8.311, 4.054], [1.97, 1.569, 3.901], [2.579, 5.676, 4.276], [3.233, 3.268, 9.562], [6.325, 2.108, 4.579]], "Ta": [[2.339, 8.771, 0.98], [9.869, 2.37, 8.87], [1.646, 3.785, 6.496], [7.161, 1.53, 7.394], [5.808, 9.226, 0.201], [1.592, 1.628, 0.619], [10.232, 10.631, 2.451], [8.307, 9.431, 8.212]], "Y": [[4.579, 3.581, 1.946], [6.742, 4.065, 10.124]]}}, "structure_relaxed_by_dft": {"cubic_cell_side_angstrom": 10.761, "positions_angstrom": {"O": [[0.799, 0.452, 3.731], [5.536, 1.071, 5.605], [3.782, 0.188, 7.276], [6.745, 7.659, 0.989], [0.513, 5.209, 6.309], [8.358, 5.486, 0.716], [8.927, 5.661, 7.203], [3.04, 7.178, 4.705], [7.62, 7.779, 7.711], [7.515, 6.267, 3.174], [0.366, 1.358, 9.871], [0.973, 5.862, 3.811], [4.129, 8.342, 0.286], [5.353, 7.483, 3.75], [9.876, 9.011, 9.227], [5.525, 1.89, 8.352], [3.218, 1.623, 9.423], [1.708, 7.065, 1.469], [0.403, 9.477, 1.444], [0.081, 1.62, 1.659], [2.902, 5.117, 2.717], [9.599, 9.448, 3.791], [4.502, 3.831, 10.234], [0.33, 7.235, 7.816], [2.518, 10.733, 0.687], [9.878, 3.936, 10.043], [4.356, 9.403, 5.185], [3.163, 0.884, 4.75], [7.932, 2.852, 8.709], [6.587, 5.422, 8.419], [0.164, 4.944, 1.464], [8.928, 0.784, 8.186], [8.558, 0.406, 1.575], [7.322, 9.492, 9.843], [2.671, 3.801, 8.102], [7.56, 8.385, 4.805], [1.584, 8.381, 9.944], [2.959, 4.694, 5.443], [5.418, 3.189, 3.89], [7.422, 2.533, 5.783], [6.697, 6.16, 5.782], [6.478, 2.296, 1.1], [0.14, 2.83, 7.457], [2.559, 2.129, 2.485], [7.106, 1.221, 3.487], [9.26, 9.583, 6.451], [2.097, 3.366, 0.025], [9.928, 7.318, 5.402], [5.951, 5.137, 1.294], [3.249, 8.931, 2.747], [6.045, 10.484, 1.564], [1.377, 2.662, 4.971], [4.906, 10.381, 9.678], [10.386, 6.579, 10.212], [6.842, 10.501, 7.389]], "Si": [[7.374, 6.204, 7.287], [7.116, 6.207, 1.598], [9.112, 8.702, 5.123], [1.34, 5.732, 2.229], [4.196, 0.146, 5.71], [4.382, 0.73, 8.687], [10.262, 6.419, 6.697], [7.072, 0.999, 1.871], [0.206, 7.825, 9.331], [9.915, 5.262, 0.221], [6.768, 7.044, 4.411], [3.985, 8.318, 4.038], [1.964, 1.542, 3.917], [2.542, 5.722, 4.291], [3.179, 3.267, 9.554], [6.341, 2.109, 4.596]], "Ta": [[2.408, 8.78, 0.919], [9.898, 2.353, 8.906], [1.613, 3.766, 6.484], [7.164, 1.566, 7.419], [5.865, 9.226, 0.206], [1.584, 1.592, 0.648], [10.225, 10.618, 2.456], [8.344, 9.449, 8.17]], "Y": [[4.579, 3.576, 1.978], [6.638, 4.076, 10.068]]}}, "run_times": ["a learned potential's quench at 7 K/ps in LAMMPS, 4 melts to a run, 4 runs (402 atoms): 3,258 to 3,623 s each on 4 vCPUs (AMD EPYC).", "a learned potential's quench of 6 small cells in LAMMPS (81 atoms): 297 s on 4 vCPUs (AMD EPYC).", "r²SCAN relaxation, 6 runs (78 to 81 atoms): 41 to 71 s each on 16 vCPUs (AMD EPYC, Intel Xeon).", "r²SCAN single point, 6 runs (78 to 81 atoms): 7 to 16 s each on 16 vCPUs (AMD EPYC, Intel Xeon).", "HSE06 single point, 6 runs (78 to 81 atoms): 13 to 28 s each on 16 vCPUs (AMD EPYC, Intel Xeon)."]}